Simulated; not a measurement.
{"series": "Local modes of N_O–N_O(+2) across hosts", "what_changes": "the host", "about": "These values are gathered from the members' own records, and the series may have further members that aren't given here. A pair of members is compared in the methods that have both. The methods disagree on it if two put it in opposite orders, each by more than any stated margin, and it's otherwise too close to tell if one is within that margin. Signs are counted likewise. A percentage is null where the mean size is within the margin. Agreement between methods doesn't show that they're right.", "quantities": [{"quantity": "the harmonic wavenumber of the highest local vibrational mode of the defect's light atoms and their neighbours, in cm⁻¹", "methods_and_checks": ["Plane-wave PAW DFT in VASP, by finite displacements, in cells of 64 to 224 sites. Each method relaxes the defect itself, on one fixed lattice. A mode counts as local only outside the host's phonon bands, so a defect with none may still vibrate faster than one whose mode lies in a gap between them. Another method's value is for the mode that is highest in r²SCAN, though it may not be that method's own highest. It's r²SCAN's value times their ratio, which may be from a smaller cell or fewer k-points. A small v is a vacancy. For modes of heavier atoms, r²SCAN passed a check against 45 measured lines in semiconductors, with none in an oxide. It found no mode for one. Its harmonic values of the rest were 2.0% off on average and 9% at worst, and its changes between defects in one host were 8% off, with the right sign in 269 of the 270 that were over 3%. HSE06 was about 2% off, and PBEsol and RPBE 3 to 4% too low."], "members": [{"member": "anatase TiO₂", "note": "In r²SCAN it lies 77% above the host's phonon bands. The light atom with the largest share is N (50%), which is nearest to N at 1.23 Å and Ti at 1.99 Å.", "r²SCAN": 1567.0, "HSE06": 1636.0, "PBEsol": 1556.0, "RPBE": 1525.0}, {"member": "bixbyite In₂O₃", "note": "In r²SCAN it lies 117% above the host's phonon bands. The light atom with the largest share is N (50%), which is nearest to N at 1.29 Å and In at 2.25 Å.", "r²SCAN": 1361.0, "HSE06": 1444.0, "PBEsol": 1333.0, "RPBE": 1328.0}, {"member": "bixbyite Sc₂O₃", "note": "In r²SCAN it lies 108% above the host's phonon bands. The light atom with the largest share is N (50%), which is nearest to N at 1.27 Å and Sc at 2.18 Å.", "r²SCAN": 1462.0, "HSE06": 1537.0, "PBEsol": 1455.0, "RPBE": 1435.0}, {"member": "bixbyite Y₂O₃", "note": "In r²SCAN it lies 132% above the host's phonon bands. The light atom with the largest share is N (50%), which is nearest to N at 1.28 Å and Y at 2.36 Å.", "r²SCAN": 1438.0, "HSE06": 1510.0, "PBEsol": 1429.0, "RPBE": 1407.0}, {"member": "crystalline InGaZnO₄, with Ga and Zn ordered in rows", "note": "In r²SCAN it lies 93% above the host's phonon bands. The light atom with the largest share is N (50%), which is nearest to N at 1.29 Å and Ga at 2.02 Å. Its spin is undecided.", "r²SCAN": 1348.0, "HSE06": 1441.0, "PBEsol": 1341.0, "RPBE": 1314.0}, {"member": "hexagonal La₂O₃", "note": "In r²SCAN it lies 169% above the host's phonon bands. The light atom with the largest share is N (51%), which is nearest to N at 1.26 Å and La at 2.70 Å.", "r²SCAN": 1482.0, "HSE06": 1553.0, "PBEsol": 1472.0, "RPBE": 1448.0}, {"member": "monoclinic HfO₂", "note": "In r²SCAN it lies 75% above the host's phonon bands. The light atom with the largest share is N (50%), which is nearest to N at 1.27 Å and Hf at 2.22 Å. Its spin is undecided.", "r²SCAN": 1439.0, "HSE06": 1512.0, "PBEsol": 1442.0, "RPBE": 1419.0}, {"member": "monoclinic ZrO₂", "note": "In r²SCAN it lies 81% above the host's phonon bands. The light atom with the largest share is N (50%), which is nearest to N at 1.26 Å and Zr at 2.28 Å. Its spin is undecided.", "r²SCAN": 1459.0, "HSE06": 1525.0, "PBEsol": 1463.0, "RPBE": 1437.0}, {"member": "orthorhombic Si₂N₂O", "note": "In r²SCAN it lies 15% above the host's phonon bands. The light atom with the largest share is N (50%), which is nearest to N at 1.26 Å and Si at 1.95 Å.", "r²SCAN": 1393.0, "HSE06": 1568.0, "PBEsol": 1353.0, "RPBE": 1325.0}, {"member": "rhombohedral LaAlO₃", "note": "In r²SCAN it lies 85% above the host's phonon bands. The light atom with the largest share is N (52%), which is nearest to N at 1.28 Å and Al at 2.08 Å.", "r²SCAN": 1415.0, "HSE06": 1510.0, "PBEsol": 1392.0, "RPBE": 1354.0}, {"member": "rock-salt MgO", "note": "In r²SCAN it lies 88% above the host's phonon bands. The light atom with the largest share is N (50%), which is nearest to N at 1.31 Å and Mg at 2.01 Å.", "r²SCAN": 1319.0, "HSE06": 1412.0, "PBEsol": 1300.0, "RPBE": 1260.0}, {"member": "rutile GeO₂", "note": "In r²SCAN it lies 87% above the host's phonon bands. The light atom with the largest share is N (53%), which is nearest to N at 1.23 Å and Ge at 1.87 Å.", "r²SCAN": 1612.0, "HSE06": 1713.0, "PBEsol": 1592.0, "RPBE": 1558.0}, {"member": "rutile SnO₂", "note": "In r²SCAN it lies 71% above the host's phonon bands. The light atom with the largest share is N (51%), which is nearest to N at 1.29 Å and Sn at 2.24 Å.", "r²SCAN": 1324.0, "HSE06": 1397.0, "PBEsol": 1343.0, "RPBE": 1320.0}, {"member": "wurtzite ZnO", "note": "In r²SCAN it lies 285% above the host's phonon bands. The light atom with the largest share is N (50%), which is nearest to N at 1.11 Å and Zn at 2.27 Å. Its form may be metastable in r²SCAN. Its structure changed much as it was relaxed.", "r²SCAN": 2245.0, "HSE06": 2422.0, "PBEsol": 2155.0, "RPBE": 2167.0}, {"member": "α-Al₂O₃", "note": "In r²SCAN it lies 54% above the host's phonon bands. The light atom with the largest share is N (50%), which is nearest to N at 1.29 Å and Al at 1.99 Å.", "r²SCAN": 1350.0, "HSE06": 1452.0, "PBEsol": 1346.0, "RPBE": 1311.0}, {"member": "β-Ga₂O₃", "note": "In r²SCAN it lies 92% above the host's phonon bands. The light atom with the largest share is N (50%), which is nearest to N at 1.24 Å and Ga at 1.99 Å.", "r²SCAN": 1554.0, "HSE06": 1643.0, "PBEsol": 1542.0, "RPBE": 1522.0}, {"member": "θ-Al₂O₃", "note": "In r²SCAN it lies 57% above the host's phonon bands. The light atom with the largest share is N (50%), which is nearest to N at 1.27 Å and Al at 1.93 Å.", "r²SCAN": 1502.0, "HSE06": 1601.0, "PBEsol": 1489.0, "RPBE": 1464.0}], "agreement": {"margin": 10.0, "all methods": {"on_each_member's_sign": {"agree": 17, "disagree": 0}, "on_each_pair's_order": {"agree": 114, "disagree": 8, "too_close_to_tell": 14}}, "HSE06 against r²SCAN": {"on_each_member's_sign": {"agree": 17, "disagree": 0}, "on_each_pair's_order": {"agree": 121, "disagree": 6, "too_close_to_tell": 9}, "mean_difference": 94.5, "mean_absolute_difference_as_percent_of_the_mean_size": 6.4, "mean_absolute_difference_in_changes_between_members_as_percent_of_their_mean_size": 17.1}, "PBEsol against r²SCAN": {"on_each_member's_sign": {"agree": 17, "disagree": 0}, "on_each_pair's_order": {"agree": 124, "disagree": 1, "too_close_to_tell": 11}, "mean_difference": -15.7, "mean_absolute_difference_as_percent_of_the_mean_size": 1.3, "mean_absolute_difference_in_changes_between_members_as_percent_of_their_mean_size": 12.3}, "RPBE against r²SCAN": {"on_each_member's_sign": {"agree": 17, "disagree": 0}, "on_each_pair's_order": {"agree": 126, "disagree": 0, "too_close_to_tell": 10}, "mean_difference": -39.8, "mean_absolute_difference_as_percent_of_the_mean_size": 2.7, "mean_absolute_difference_in_changes_between_members_as_percent_of_their_mean_size": 11.5}}}]}